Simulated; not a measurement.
{"formula": "Sr3WN4", "space_group": "C2/c", "property": "effective masses", "method": {"name": "r²SCAN without spin–orbit coupling or phonons, as the bare bands' conductivity masses, averaged over each edge's carriers at 300 K", "program": "The DFT code and BoltzTraP2 26.3.1", "known_error": "We have no test on bands as narrow as its holes', whose masses depend strongly on the functional, and whose real carriers often hop as small polarons, while in our tests the electrons' masses of 12 semiconductors were 8% off HSE06's."}, "notes": ["A carrier's mass is the harmonic mean over directions.", "The distance to the next band is the least at one k-point, among the states within 0.1 eV of the edge.", "A density-of-states mass gives the effective density of states at 300 K, and can lie under the conductivity mass where a band isn't parabolic.", "The remaining notes are on the crystal's structure and ground state.", "The gap in r²SCAN is typically 20 to 30% too narrow, by our tests."], "structure": {"cell": {"a": 17.885, "b": 10.337, "c": 9.929, "beta": 98.07}, "sites": [["Sr", "4e", 0, 0.0151, 0.25], ["Sr", "8f", 0.0222, 0.3388, 0.5887], ["Sr", "8f", 0.1534, 0.2342, 0.0999], ["Sr", "8f", 0.1774, 0.1287, 0.4536], ["Sr", "8f", 0.1858, 0.4653, 0.7996], ["W", "4e", 0, 0.3359, 0.25], ["W", "8f", 0.1756, 0.1478, 0.7883], ["N", "8f", 0.0508, 0.2237, 0.378], ["N", "8f", 0.0655, 0.4346, 0.1576], ["N", "8f", 0.0977, 0.2538, 0.836], ["N", "8f", 0.139, 0.0017, 0.692], ["N", "8f", 0.2348, 0.2464, 0.6842], ["N", "8f", 0.2394, 0.0943, 0.9436]], "relaxed_in": "r²SCAN", "starting_structure": "a guess, made by putting other elements into another crystal's structure, and relaxing or resizing it with learned potentials"}, "values": {"electron_mass_mₑ": 0.92, "electron_masses_by_direction_mₑ": {"at 15° from c": 0.78, "at 15° from the normal to the bc plane": 0.93, "along b": 1.1}, "electron_density_of_states_mass_mₑ": 0.89, "effective_density_of_conduction_states_at_300_K_per_cm3": 2.1e+19, "conduction_bottom_at": "Γ", "distance_to_the_next_conduction_band_eV": 0.44, "hole_mass_mₑ": 13, "hole_masses_by_direction_mₑ": {"at 14° from a": 8.3, "along b": 19, "at 14° from the normal to the ab plane": 20}, "hole_density_of_states_mass_mₑ": 11, "effective_density_of_valence_states_at_300_K_per_cm3": 9.1e+20, "valence_top_at": "Γ", "distance_to_the_next_valence_band_eV": 0.0}, "ground_state": {"method": "r²SCAN", "program": "dft", "energy_above_hull_meV_per_atom": 0, "magnetic_order": "none"}, "run_times": {"this_property": ["r²SCAN single point with band energies, 6 runs (48 atoms, 18 k-points): from 12 s (bands at 1 k-point) to 2.9 min (bands at 255 k-points) on 16 vCPUs (Intel Xeon), summing to 10 min.", "BoltzTraP2, band interpolation and Boltzmann transport (48 atoms, 15 bands, 417 irreducible k-points): 4 s on 4 vCPUs (Intel Xeon).", "Together these used 2.7 vCPU-hours."]}}